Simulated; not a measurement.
{"series": "Adsorption of Cl on rutile TiO₂(110)", "what_changes": "how the surface is ended", "about": "These values are gathered from the members' own records, and the series may have further members that aren't given here. A pair of members is compared in the methods that have both. The methods disagree on it if two put it in opposite orders, each by more than any stated margin, and it's otherwise too close to tell if one is within that margin. Signs are counted likewise. A percentage is null where the mean size is within the margin. Agreement between methods doesn't show that they're right.", "quantities": [{"quantity": "adsorption energy, in eV", "methods_and_checks": ["Plane-wave PAW DFT, with one adsorbate in a periodic slab's cell. A learned potential proposed the poses, r²SCAN+rVV10 relaxed the best, and the other functionals took its lowest structure, which they relaxed again on metals and left as it was elsewhere, so another form may be lower in them. Each value is for the lowest structure found in which the adsorbate stays whole, counted from the clean slab and the free adsorbate, and is negative for binding. A member that reacted in every start, or in effect in its lowest structure, is missing. Reactions weren't searched for and no barrier was calculated, so a member with no remark on a lower product may be only metastable too. Members can also differ in their cell, as each one's coverage shows, and unlike surfaces in their slab's thickness and in how fully they're ended."], "members": [{"member": "bare rutile TiO₂(110)", "note": "0.9 per nm²; Cl bonded to the surface's Ti at 2.21 Å, with 1 Ti–O bond of the slab opened; this state may have a partly filled band, so its energy may depend more than usual on the coverage; its class is unchecked against measurements; its own record has a doubt", "r²SCAN+rVV10": -0.88, "rev-vdW-DF2": -1.09, "RPBE-D3": -0.98, "HSE06-D3": -0.12}, {"member": "chlorinated rutile TiO₂(110), with 2.6 terminal Cl and 2.6 bridging Cl per nm²", "note": "0.9 per nm²; Cl bonded to the surface's Ti at 2.39 Å, with 2 Ti–Cl bonds of the slab opened, reaching below the outermost atoms; its class is unchecked against measurements", "r²SCAN+rVV10": -1.34, "rev-vdW-DF2": -1.35, "RPBE-D3": -0.99, "HSE06-D3": -1.22, "ωB97M-V": -0.96}, {"member": "fluorinated rutile TiO₂(110), with 5.2 terminal F and 5.2 bridging F per nm²", "note": "0.9 per nm²; Cl bonded to the surface's Ti at 2.18 Å, with 3 Ti–O bonds of the slab opened; counted from a metastable form of the clean slab; this state may have a partly filled band, so its energy may depend more than usual on the coverage; its class is unchecked against measurements; its own record has a doubt", "r²SCAN+rVV10": -0.42, "rev-vdW-DF2": -0.8, "RPBE-D3": -0.8, "HSE06-D3": 0.51}], "agreement": {"margin": 0.05, "all methods": {"on_each_member's_sign": {"agree": 2, "disagree": 1}, "on_each_pair's_order": {"agree": 2, "disagree": 0, "too_close_to_tell": 1}}, "rev-vdW-DF2 against r²SCAN+rVV10": {"on_each_member's_sign": {"agree": 3, "disagree": 0}, "on_each_pair's_order": {"agree": 3, "disagree": 0}, "mean_difference": -0.2, "mean_absolute_difference_as_percent_of_the_mean_size": 22.7, "mean_absolute_difference_in_changes_between_members_as_percent_of_their_mean_size": 40.2}, "RPBE-D3 against r²SCAN+rVV10": {"on_each_member's_sign": {"agree": 3, "disagree": 0}, "on_each_pair's_order": {"agree": 2, "disagree": 0, "too_close_to_tell": 1}, "mean_difference": -0.0433, "mean_absolute_difference_as_percent_of_the_mean_size": 31.4, "mean_absolute_difference_in_changes_between_members_as_percent_of_their_mean_size": 79.3}, "HSE06-D3 against r²SCAN+rVV10": {"on_each_member's_sign": {"agree": 2, "disagree": 1}, "on_each_pair's_order": {"agree": 3, "disagree": 0}, "mean_difference": 0.603, "mean_absolute_difference_as_percent_of_the_mean_size": 68.6, "mean_absolute_difference_in_changes_between_members_as_percent_of_their_mean_size": 88.0}}}]}